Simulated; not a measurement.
{"formula": "Zn4SiS6", "space_group": "Cc", "property": "Bader charges", "method": {"name": "r²SCAN, with Bader's analysis of the density", "program": "our DFT code", "known_error": "In our tests on over 100 crystals, our DFT code's and VASP's mean charges of an element differed by 0.01 e in the median, and by about 0.3 e at most, in perchlorates, where our DFT code's match a calculation with all the electrons."}, "notes": ["Sites are numbered by element in the order of the structure's list, and are given only where an element's atoms differ by 0.05 e or more.", "A Bader charge is not an oxidation state: in a salt it's usually smaller, and in an alloy it also counts how the atoms share the space.", "Our own script averages the atoms' charges, and gives any maximum of the density on a bond between two like atoms of a non-metal or metalloid to those atoms.", "The remaining notes are on the crystal's structure and ground state.", "The gap in r²SCAN is typically 20 to 30% too narrow, by our tests."], "structure": {"cell": {"a": 11.678, "b": 6.756, "c": 11.667, "beta": 109.53}, "sites": [["Zn", "4a", 0, 0.0702, 0], ["Zn", "4a", 0.1411, 0.283, 0.3446], ["Zn", "4a", 0.3298, 0.3998, 0.6945], ["Zn", "4a", 0.3453, 0.1044, 0.0024], ["Si", "4a", 0.0763, 0.232, 0.7571], ["S", "4a", 0.1334, 0.487, 0.688], ["S", "4a", 0.1407, 0.0246, 0.1996], ["S", "4a", 0.1461, 0.252, 0.9468], ["S", "4a", 0.3281, 0.2462, 0.5088], ["S", "4a", 0.3863, 0.2581, 0.1949], ["S", "4a", 0.4537, 0.2734, 0.8856]], "relaxed_in": "r²SCAN", "starting_structure": "a guess, made by putting other elements into another crystal's structure, and relaxing or resizing it with learned potentials"}, "values": {"mean_charges_e": {"Zn": 0.99, "Si": 2.78, "S": -1.12}, "charges_of_unlike_sites_e": {"S1": -1.19, "S2": -1.23, "S3": -1.21, "S4": -0.94, "S5": -1.21, "S6": -0.95}, "mean_basin_volumes_Å3": {"Zn": 13.1, "Si": 5.0, "S": 26.6}}, "ground_state": {"method": "r²SCAN", "program": "our DFT code", "energy_above_hull_meV_per_atom": 70, "magnetic_order": "none"}, "run_times": {"this_property": ["Our DFT code, r²SCAN single point with Bader charges (22 atoms, 98 k-points): 24 s on 16 vCPUs (AMD EPYC)."]}}